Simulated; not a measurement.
{"property": "how strain changes a point defect's energies", "host": "monoclinic HfO2", "formula": "HfO2", "defect": "an interstitial N paired with an interstitial N", "symbol": "N_i–N_i", "method": "Plane-wave PAW DFT, in a supercell of 144 sites with one k-point away from Γ, Gaussian smearing of 0.01 eV and no symmetry, at 0 K and without vibrations, dispersion or spin–orbit coupling. Each charge starts from its own lowest site, structure and spin, which a search of many sites, rebonded shapes and random moves had found in r²SCAN and HSE06, without strain and with an older build. HSE06 relaxed the atoms to 0.005 eV/Å without strain, and to 0.01 at each strain of the series. DD-r²SCAN and r²SCAN each moved the atoms again, without strain. Each method has its own lattice and elastic constants, and its cutoff's middle is 510 eV in HSE06, 570 eV in DD-r²SCAN and 570 eV in r²SCAN. DD-r²SCAN is a dielectric-dependent global hybrid on r²SCAN, whose 22.0% of exact exchange is the inverse of r²SCAN's optical permittivity. Each relaxed cell was searched for lower electronic states. A strained one starts from the unstrained structure and magnetic order, so another form may come lower under strain. Dipoles come from the stress less the perfect supercell's, averaged over the defect's own symmetry. Charged formation energies have Kumagai and Oba's correction, with r²SCAN's static permittivity and its slope in the strain. Their dipoles take the band edge's own slope, in place of the program's estimated offset.", "known_error": "Against measurements, and as a share of their mean size, HSE06 missed the volumes of 12 dopants in Si, Ge, GaAs and diamond by 20% on average, the pressure shifts of 16 levels in Si, Ge, GaAs and InP by 19%, and the traceless dipoles of 6 defects in Si and diamond by 26%, with every clear sign right. Most of those levels' shifts are largely the band's own. No other host was checked, and so no oxide or nitride.", "definitions": "Strain and stress are positive in tension. The conventional cell's a lies along x and its b in the plane of x and y, and tensors are listed as xx, yy, zz, yz, xz and xy. The elastic dipole is minus the formation energy's slope in the strain, with the atoms' chemical potentials fixed. The relaxation volume is that energy's slope in the pressure, where 1 Å³ is 6.24 meV/GPa. It's the crystal's change of volume at a fixed number of sites. An atom's listed neighbours are only its nearest, and may leave out bonds that are over about a tenth longer. A charged defect's values depend on where its electrons go, and have the Fermi level tied to the valence band's top unless they name the conduction band. Where a strain splits either edge, dipoles and slopes take its mean, while the series takes the highest valence state and the lowest conduction one. Under biaxial strain the crystal is a film on the named plane with a free face, and under uniaxial stress a bar along the named direction with free sides, both by linear elasticity. The values hold only for the printed form and its copies under the host's symmetry. Any form on an unlike site or along an unlike bond wasn't strained, though it can lie close in energy and have slopes of the other sign.", "notes": ["By the search it can also take the charge -6, -4, -2, -1 and +6, at which it wasn't strained."], "host_crystal": {"space_group": "P2_1/c", "a_b_c_Å": {"HSE06": [5.127, 5.174, 5.302], "DD-r²SCAN": [5.102, 5.164, 5.274], "r²SCAN": [5.113, 5.182, 5.295]}, "β_in_HSE06_degrees": 99.6, "volume_per_atom_Å3": {"HSE06": 11.56, "DD-r²SCAN": 11.42, "r²SCAN": 11.53}, "bulk_modulus_GPa": {"HSE06": 209, "DD-r²SCAN": 202, "r²SCAN": 195}, "elastic_constants_in_HSE06_GPa": {"C11": 358, "C12": 180, "C13": 107, "C15": 45, "C22": 421, "C23": 174, "C25": -9, "C33": 305, "C35": 2, "C44": 97, "C46": -11, "C55": 101, "C66": 141}, "band_gap_eV": {"HSE06": 5.72, "DD-r²SCAN": 6.59, "r²SCAN": 4.59}, "gap_under_pressure_meV_per_GPa": {"HSE06": 0.4, "DD-r²SCAN": 7.8, "r²SCAN": 5.4}, "dipole_to_add_per_unit_charge_for_the_conduction_band_in_HSE06_eV": [0.9, 1.7, -2.1, 0.0, -2.7, 0.0]}, "states": [{"charge": 4, "net_spin_μB": 0, "structure_in_HSE06": {"point_group_within_0.1_Å": "-1", "in_words": "One N lies between the sites, with 2 O at 1.39 to 1.40 Å and 1 N at 1.46 Å. A second has the same distances. The host's other largest moves are O by 0.35 Å, O by 0.35 Å, Hf by 0.35 Å and Hf by 0.35 Å.", "nearest_atoms_Å": ["N -0.39 -0.26 -0.56", "N 0.36 0.22 0.60", "O -0.03 0.67 -1.54", "O 0.00 -0.71 1.58", "O -0.29 1.41 0.88", "O 0.27 -1.45 -0.83", "Hf -2.02 0.14 1.62", "Hf 2.00 -0.18 -1.58"]}, "Bader_charges_and_volumes_in_HSE06": "N +0.26 e and 6.2 Å³; N +0.26 e and 6.2 Å³; the perfect host's Hf +2.77 e and 9.8 Å³; the perfect host's O -1.39 e and 12.5 Å³", "elastic_dipole_eV": {"HSE06": [17.0, 22.0, 16.2, -0.5, 1.4, 5.2], "DD-r²SCAN": [15.1, 22.5, 11.7, -0.8, 2.0, 5.7], "r²SCAN": [16.0, 22.4, 13.1, -0.8, 1.7, 5.4]}, "relaxation_volume_Å3": {"HSE06": 13.0, "DD-r²SCAN": 10.5, "r²SCAN": 11.9}, "relaxation_volume_with_the_Fermi_level_at_the_conduction_band_Å3": {"HSE06": 13.3, "DD-r²SCAN": 15.5, "r²SCAN": 15.4}, "slopes_of_the_formation_energy": {"meV_per_%_of_biaxial_strain": {"(0 0 1)": {"HSE06": -237, "DD-r²SCAN": -259, "r²SCAN": -254}}, "meV_per_%_of_strain_under_uniaxial_stress": {"[1 0 0]": {"HSE06": -58, "DD-r²SCAN": -42, "r²SCAN": -52}}}}, {"charge": 2, "net_spin_μB": 0, "structure_in_HSE06": {"point_group_within_0.1_Å": "1", "in_words": "One N lies between the sites, with 1 N at 1.21 Å, 1 O at 1.29 Å and 1 Hf at 2.13 Å. One N lies between the sites, with 1 N at 1.21 Å, 1 O at 1.33 Å and 1 Hf at 2.31 Å. The host's other largest moves are O by 0.49 Å, O by 0.46 Å, Hf by 0.44 Å and O by 0.43 Å.", "nearest_atoms_Å": ["N -0.01 0.49 -0.33", "N -0.02 -0.49 0.37", "O -0.73 -0.60 1.44", "O -0.70 1.55 0.08", "Hf 1.03 -2.35 0.30", "Hf 1.27 0.09 -2.21", "O 0.27 -1.67 -1.73", "Hf -2.47 0.55 1.04"]}, "Bader_charges_and_volumes_in_HSE06": "N +0.03 e and 6.6 Å³; N +0.10 e and 7.0 Å³", "elastic_dipole_eV": {"HSE06": [14.9, 22.0, 23.5, 2.6, -1.7, -5.8], "DD-r²SCAN": [14.0, 22.3, 22.2, 2.5, -1.5, -6.0], "r²SCAN": [14.4, 21.8, 22.2, 2.2, -1.5, -5.7]}, "relaxation_volume_Å3": {"HSE06": 15.5, "DD-r²SCAN": 15.1, "r²SCAN": 15.8}, "relaxation_volume_with_the_Fermi_level_at_the_conduction_band_Å3": {"HSE06": 15.6, "DD-r²SCAN": 17.6, "r²SCAN": 17.6}, "slopes_of_the_formation_energy": {"meV_per_%_of_biaxial_strain": {"(0 0 1)": {"HSE06": -158, "DD-r²SCAN": -156, "r²SCAN": -154}}, "meV_per_%_of_strain_under_uniaxial_stress": {"[1 0 0]": {"HSE06": -43, "DD-r²SCAN": -42, "r²SCAN": -46}}}}, {"charge": 0, "net_spin_μB": 0, "structure_in_HSE06": {"point_group_within_0.1_Å": "1", "in_words": "One N lies between the sites, with 1 N at 1.10 Å. One N lies between the sites, with 1 N at 1.10 Å and 1 Hf at 2.30 Å. One O has 3 Hf at 2.12 to 2.22 Å, 1 N at 2.15 Å, 1 N at 2.44 Å and 1 O at 2.50 Å, and lies 0.59 Å from a site of O, which in the perfect crystal has 3 neighbours at a mean 2.08 Å. The host's other largest moves are O by 0.35 Å.", "nearest_atoms_Å": ["N -0.25 0.50 -0.86", "O -0.44 -0.86 1.16", "N 0.64 0.36 -0.22", "Hf 0.98 -2.01 0.09", "Hf 0.52 0.15 2.75", "O -0.91 2.40 -0.06", "Hf -2.01 0.61 0.61", "O -0.72 -1.18 3.62"]}, "Bader_charges_and_volumes_in_HSE06": "N -0.16 e and 7.6 Å³; N -0.12 e and 8.1 Å³; O -1.32 e and 11.5 Å³", "elastic_dipole_eV": {"HSE06": [10.8, 15.4, 17.0, -0.1, -2.6, 0.2], "DD-r²SCAN": [11.7, 15.5, 19.0, -0.2, -2.8, 0.2], "r²SCAN": [10.8, 14.6, 18.1, -0.2, -2.3, 0.1]}, "relaxation_volume_Å3": {"HSE06": 11.4, "DD-r²SCAN": 13.1, "r²SCAN": 12.6}, "slopes_of_the_formation_energy": {"meV_per_%_of_biaxial_strain": {"(0 0 1)": {"HSE06": -114, "DD-r²SCAN": -99, "r²SCAN": -88}}, "meV_per_%_of_strain_under_uniaxial_stress": {"[1 0 0]": {"HSE06": -39, "DD-r²SCAN": -55, "r²SCAN": -46}}}}], "levels": [{"transition": "(+4/+2)", "above_the_valence_band_eV": {"HSE06": 1.03, "DD-r²SCAN": 1.41, "r²SCAN": 0.16}, "growth_of_its_distance_from_the_valence_band_meV_per_GPa": {"HSE06": 8, "DD-r²SCAN": 15, "r²SCAN": 12}, "growth_of_its_distance_from_the_conduction_band_meV_per_GPa": {"HSE06": -7, "DD-r²SCAN": -7, "r²SCAN": -7}}, {"transition": "(+2/0)", "above_the_valence_band_eV": {"HSE06": 1.93, "DD-r²SCAN": 2.23, "r²SCAN": 0.96}, "growth_of_its_distance_from_the_valence_band_meV_per_GPa": {"HSE06": -13, "DD-r²SCAN": -7, "r²SCAN": -10}, "growth_of_its_distance_from_the_conduction_band_meV_per_GPa": {"HSE06": 13, "DD-r²SCAN": 14, "r²SCAN": 15}}], "agreement_of_the_methods": "Each of the defect's volumes and slopes has 3 methods. Of the 15 that aren't close to zero, they agree on every sign, and their range is a median 14% of the largest size. They differ on the order of the charges' volumes.", "series_in_HSE06": {"hydrostatic_pressure": {"volume_change_%": [-1.5, 0.0, 1.5], "pressure_GPa": [3.05, 0.0, -3.16], "band_gap_eV": [5.732, 5.718, 5.723], "charge_+4": {"change_in_formation_energy_meV": [223, 0, -287], "the_same_at_the_conduction_band_meV": [278, 0, -268], "mean_distance_from_N_to_its_2_nearest_O_Å": [1.389, 1.39, 1.392]}, "charge_+2": {"change_in_formation_energy_meV": [290, 0, -317], "the_same_at_the_conduction_band_meV": [317, 0, -307], "mean_distance_from_N_to_its_1_nearest_N_Å": [1.207, 1.21, 1.212]}, "charge_0": {"change_in_formation_energy_meV": [234, 0, -214], "mean_distance_from_N_to_its_1_nearest_N_Å": [1.104, 1.104, 1.103]}, "(+4/+2)_above_the_valence_band_eV": [1.065, 1.032, 1.017], "(+2/0)_above_the_valence_band_eV": [1.899, 1.927, 1.978]}, "biaxial_strain_on_(0 0 1)": {"strain_%": [-2.0, -1.0, 0.0, 1.0, 2.0], "stress_GPa": [-8.91, -4.41, 0.0, 4.24, 8.28], "volume_change_per_unit_strain": 1.08, "band_gap_eV": [5.882, 5.782, 5.718, 5.67, 5.63], "rise_of_the_valence_top_beyond_its_mean_slope_meV": [-37, -8, 0, -7, -28], "charge_+4": {"change_in_formation_energy_meV": [353, 208, 0, -255, -550], "the_same_at_the_conduction_band_meV": [1008, 463, 0, -448, -903], "mean_distance_from_N_to_its_2_nearest_O_Å": [1.388, 1.389, 1.39, 1.392, 1.393]}, "charge_+2": {"change_in_formation_energy_meV": [285, 150, 0, -163, -336], "the_same_at_the_conduction_band_meV": [612, 277, 0, -259, -512], "mean_distance_from_N_to_its_1_nearest_N_Å": [1.208, 1.209, 1.21, 1.21, 1.211]}, "charge_0": {"change_in_formation_energy_meV": [236, 114, 0, -117, -244], "mean_distance_from_N_to_its_1_nearest_N_Å": [1.111, 1.107, 1.104, 1.101, 1.099]}, "(+4/+2)_above_the_valence_band_eV": [0.998, 1.003, 1.032, 1.078, 1.139], "(+2/0)_above_the_valence_band_eV": [1.902, 1.909, 1.927, 1.95, 1.973]}, "uniaxial_stress_along_[1 0 0]": {"strain_%": [-1.0, 0.0, 1.0], "stress_GPa": [-2.48, 0.0, 2.59], "volume_change_per_unit_strain": 0.49, "band_gap_eV": [5.737, 5.718, 5.7], "charge_+4": {"change_in_formation_energy_meV": [53, 0, -68], "the_same_at_the_conduction_band_meV": [128, 0, -141], "mean_distance_from_N_to_its_2_nearest_O_Å": [1.39, 1.39, 1.39]}, "charge_+2": {"change_in_formation_energy_meV": [40, 0, -47], "the_same_at_the_conduction_band_meV": [78, 0, -84], "mean_distance_from_N_to_its_1_nearest_N_Å": [1.209, 1.21, 1.21]}, "charge_0": {"change_in_formation_energy_meV": [43, 0, -37], "mean_distance_from_N_to_its_1_nearest_N_Å": [1.104, 1.104, 1.103]}, "(+4/+2)_above_the_valence_band_eV": [1.026, 1.032, 1.042], "(+2/0)_above_the_valence_band_eV": [1.928, 1.927, 1.932]}}, "run_times": ["HSE06 relaxation and search for lower states of the perfect supercell, in the DFT code (144 atoms): 42 s on one H200.", "HSE06 relaxation and search for lower states, in the DFT code, 3 runs (146 atoms): 39 to 42 s each on one H200.", "HSE06 relaxations and searches for lower states under strain of the perfect supercell, in the DFT code, 2 runs (144 atoms): 76 to 92 s each on one H200.", "HSE06 relaxations and searches for lower states under strain of the perfect supercell, in the DFT code (144 atoms): 138 s on one H100.", "HSE06 relaxations and searches for lower states under strain, in the DFT code, 3 runs (146 atoms): 267 to 273 s each on one H200.", "DD-r²SCAN relaxation and search for lower states of the perfect supercell, in the DFT code (144 atoms): 56 s on one H200.", "DD-r²SCAN relaxation and search for lower states, in the DFT code, 3 runs (146 atoms): 57 to 62 s each on one H200.", "r²SCAN relaxation and search for lower states of the perfect supercell, in the DFT code (144 atoms): 178 s on 16 vCPUs (AMD EPYC).", "r²SCAN relaxation and search for lower states, in the DFT code, 3 runs (146 atoms): 215 to 323 s each on 16 vCPUs (AMD EPYC, Intel Xeon)."]}